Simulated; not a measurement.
{"property": "cleavage", "host": "InAs", "host_structure": "wurtzite", "plane": "(0 0 0 1)", "series": ["The cleavage of wurtzite InAs", "The cleavage of wurtzite crystals on (0 0 0 1)"], "definition": "The work of separation is the energy to part the crystal at a cut, per unit area, and so is the sum of the two new faces' energies. The rigid one moves the two sides apart with no atom relaxed, and the traction is its slope with the opening. The cut is the one with the lowest relaxed work that was found in the plane's own cell, and the lowest work also counts any wider cell that was searched. Griffith's toughness is the stress intensity at which a sharp mode-I crack on this plane releases the lowest work, by anisotropic elasticity in plane strain. It is given as a range over the directions of the crack's front. It leaves out lattice trapping and plastic flow, so a ductile metal's real toughness is far higher. The z axis is the plane's normal, so a slab's upper face is (0 0 0 1).", "method": "r²SCAN in VASP 6.6.1 (a patched build), on 12 atoms that are 21.3 Å thick, in a cell of 4.31 × 4.31 Å at 60°, with about 12.5 Å of vacuum once they're apart. The learned potential PET-MAD ranked 3 cuts of the plane's own cell, and searched the lowest for other forms, in 62 relaxations from shakes and bursts of heat. It searched 1 doubled cell and the 2×2 one likewise, for reconstructions and stepped cuts, in 3514 more. r²SCAN then relaxed the starts that are listed, and every value and structure here is DFT's. No atom was added or removed, and a reconstruction of a longer period would be missed. Proposed forms in which a layer peels off were left out, since in a metastable crystal they begin another phase. So were clean faces on which the search's heat or hard shakes had put an atom on another element's site, or sunk one metal below another, which takes diffusion. The slab's middle, with 4 of its atoms, was held as in the crystal. The rest was relaxed on 27 k-points, and the energy is on 75 k-points, with Gaussian smearing of 0.1 eV and, where its faces differ, a dipole correction. A relaxation had that only if the slab has a gap and its two vacuum levels differ by over 1 eV. The closed cell has the same points in the plane, and its cut was opened by lengthening its third vector, with fewer points along that as it opens. All values are from plane waves to 600 eV and the PAW datasets In_d_GW and As_d. Stresses were corrected for the basis's Pulay stress. Moments, parallel on each face, were tried on the atoms that lose bonds, in the rigid cut and in any low slab with a gap under 0.6 eV. A magnetic state is given if it's over 4 meV lower, so where moments are just setting in, a traction can be too high by a few per cent of the peak. PBEsol and r²SCAN+rVV10 repeated the key energies, and the traction at r²SCAN's peak, as single points on its structures, strained to their own lattices, but for r²SCAN+rVV10, which is on r²SCAN's. HSE06 repeated the relaxed work on the unstrained structures and 12 k-points, with r²SCAN's change to the finer mesh added. The other functionals had the starting moments of r²SCAN's magnetic states, and tried no others. Bader's charges are from critic2. Neighbours are listed out to 3.22 Å, or to 1.22 times the nearest one's distance if that is more, and gaps are those on the k-mesh. There is no spin–orbit coupling, zero-point motion or temperature.", "known_errors": "On the cases calculated so far, the main method missed its check against published measurements, most of them taken from abstracts or at second hand: Griffith's toughness was off by 31% (0.18 MPa√m) at the median of 37 measured planes of brittle crystals, and too low in 25, and the order was right in 92% of the pairs whose measurements differ by over 30%. The plane of lowest toughness was one that is seen to cleave most readily in 36 of 47 crystals. In a sample of planes, a finer k-mesh or a thicker slab moved the work by under 1%, but by 3% where a face reconstructs deeply. Single points in a second code, our DFT code, on the same structures gave most works within 2%, and all within about 4%. With dispersion a slab still attracts its images: twice the vacuum raised such functionals' works by up to 0.013 J/m², which is 3% of a layered crystal's. A harder search of the wider cells was then added wherever a wider form competes, except in metallic elements, but such a plane may have a still lower one. The traction is that of the cut of the lowest rigid work, and on the learned potential another cut's peak is over 10% lower in 4% of planes.", "doubts": ["Some of these results are doubtful; see the notes after them."], "rigid_work_of_separation_J_per_m2": {"r2SCAN": 2.21, "PBEsol": 2.15, "r2SCAN+rVV10": 2.44}, "relaxed_work_of_separation_J_per_m2": {"r2SCAN": 2.2, "PBEsol": 2.14, "r2SCAN+rVV10": 2.43, "HSE06": 2.3}, "relaxed_work_of_separation_in_a_wider_cell_J_per_m2": {"r2SCAN": 1.372, "PBEsol": 1.249, "r2SCAN+rVV10": 1.59, "HSE06": null}, "agreement_on_the_lowest_work": "The methods span 0.341 J/m², or 24% of their mean size.", "peak_traction_GPa": {"r2SCAN": 13.2, "PBEsol": 12.8, "r2SCAN+rVV10": 13.8}, "agreement_on_the_traction": "The methods span 1 GPa, or 8% of their mean size.", "opening_at_the_peak_r2SCAN_ang": 0.64, "Griffith_toughness_r2SCAN_MPa_sqrt_m": [0.342, 0.342], "stiffness_along_the_normal_r2SCAN_GPa": 114, "cut": {"bonds_broken_in_the_cell": "1 In–As of 2.65 Å", "outermost_atoms": "1 In on the upper face and 1 As on the lower", "gap_between_its_atomic_planes_ang": 2.65, "bonds_broken_per_nm2": 6.2, "rigid_work_per_broken_bond_r2SCAN_eV": 2.22}, "perfect_crystal_r2SCAN": {"space_group": "P6_3mc (186)", "conventional_cell_to_which_the_indices_refer": {"a_ang": 4.311, "c_ang": 7.087, "gamma": 120.0}, "gap_eV": 0.12, "atoms": [{"element": "As", "neighbours_ang": "4 In at 2.646", "bader_charge_e": -0.84}, {"element": "In", "neighbours_ang": "4 As at 2.646", "bader_charge_e": 0.84}]}, "rigid_opening_r2SCAN": {"columns": ["opening_ang", "energy_J_per_m2", "traction_GPa", "gap_eV", "largest_moment_muB"], "rows": ["0 | 0.0 | -0.01 | 0.12 | –", "0.15 | 0.058 | 7.06 | 0.07 | –", "0.3 | 0.196 | 10.9 | 0.0 | –", "0.45 | 0.374 | 12.6 | 0.0 | –", "0.6 | 0.569 | 13.2 | 0.0 | –", "0.64 | 0.622 | 13.2 | 0.0 | –", "0.8 | 0.832 | 12.9 | 0.0 | –", "1.05 | 1.139 | 11.6 | 0.0 | –", "1.4 | 1.502 | 9.05 | 0.0 | –", "1.9 | 1.86 | 4.85 | 0.0 | 0.2", "2.6 | 2.081 | 1.78 | 0.0 | 0.24", "3.6 | 2.176 | 0.31 | 0.0 | 0.26", "apart | 2.214 | – | 0.0 | 0.3"]}, "starts_on_the_coarser_mesh_r2SCAN": [{"start": "the rigid cut", "work_J_per_m2": 2.33}, {"start": "the potential's lowest", "work_J_per_m2": 2.49}, {"start": "a trial of moments", "work_J_per_m2": 2.2, "ended": "as the one given"}, {"start": "a trial of moments", "work_J_per_m2": 2.46}, {"start": "a shake of the best", "work_J_per_m2": 2.2}, {"start": "the potential's lowest", "cells": 4, "cut": "another, which is stepped", "work_J_per_m2": 1.37, "ended": "as the one given"}, {"start": "the potential's lowest", "cells": 4, "work_J_per_m2": 1.78}, {"start": "a shake of the best", "cells": 4, "cut": "another, which is stepped", "work_J_per_m2": 1.37}], "relaxed_slab_r2SCAN": {"slab_gap_eV": 0.0, "work_function_eV": {"upper_face": 3.95, "lower_face": 5.41}, "moment_muB_per_cell": 1.34, "outermost_atoms_of_the_upper_face": [{"element": "In", "depth_ang": 0.0, "moved_outwards_ang": 0.0, "moved_sideways_ang": 0.0, "neighbours_ang": "3 As at 2.630", "bader_charge_e": 0.61, "moment_muB": 0.19}, {"element": "As", "depth_ang": 0.85, "moved_outwards_ang": 0.04, "moved_sideways_ang": 0.0, "neighbours_ang": "3 In at 2.630, 1 In at 2.691", "bader_charge_e": -0.8, "moment_muB": 0.09}], "outermost_atoms_of_the_lower_face": [{"element": "As", "depth_ang": 0.0, "moved_outwards_ang": 0.02, "moved_sideways_ang": 0.0, "neighbours_ang": "3 In at 2.633", "bader_charge_e": -0.62, "moment_muB": 0.3}, {"element": "In", "depth_ang": 0.86, "moved_outwards_ang": 0.05, "moved_sideways_ang": 0.0, "neighbours_ang": "3 As at 2.633, 1 As at 2.704", "bader_charge_e": 0.79, "moment_muB": 0.0}], "structure": {"cell_ang": [[4.311, 0.0, 0.0], [2.155, 3.733, 0.0], [0.0, 0.0, 31.1]], "atoms_ang": ["As -2.155 1.244 6.226", "In -2.155 -1.244 7.087", "As -2.155 -1.244 9.791", "In -2.155 1.244 10.663", "As -2.155 1.244 13.337", "In -2.155 -1.244 14.227", "As -2.155 -1.244 16.880", "In -2.155 1.244 17.771", "As -2.155 1.244 20.444", "In -2.155 -1.244 21.314", "As -2.155 -1.244 24.005", "In -2.155 1.244 24.855"]}}, "slab_in_the_wider_cell_r2SCAN": {"cell": "8.62 × 8.62 Å at 60°", "sort": "a stepped cut, which shares the atoms otherwise between the sides", "slab_gap_eV": 0.0, "work_function_eV": {"upper_face": 4.47, "lower_face": 4.62}, "outermost_atoms_of_the_upper_face": [{"element": "In", "depth_ang": 0.0, "neighbours_ang": "2 As at 2.597, 1 As at 2.685", "bader_charge_e": 0.71}, {"element": "As", "depth_ang": 0.03, "neighbours_ang": "2 In at 2.597, 1 In at 2.693", "bader_charge_e": -0.62}, {"element": "As", "depth_ang": 0.09, "neighbours_ang": "3 In at 2.685, 1 In at 2.702", "bader_charge_e": -0.88}], "outermost_atoms_of_the_lower_face": [{"element": "In", "depth_ang": 0.0, "neighbours_ang": "3 As at 2.700", "bader_charge_e": 0.7}, {"element": "As", "depth_ang": 1.05, "neighbours_ang": "3 In at 2.624", "bader_charge_e": -0.67}, {"element": "As", "depth_ang": 1.35, "neighbours_ang": "1 In at 2.676, 3 In at 2.704", "bader_charge_e": -0.82}, {"element": "In", "depth_ang": 1.79, "neighbours_ang": "3 As at 2.675, 1 As at 2.827", "bader_charge_e": 0.85}, {"element": "In", "depth_ang": 2.31, "neighbours_ang": "1 As at 2.623, 1 As at 2.635, 2 As at 2.705", "bader_charge_e": 0.77}], "structure": {"cell_ang": [[8.621, 0.0, 0.0], [4.311, 7.466, 0.0], [0.0, 0.0, 33.8]], "atoms_ang": ["As -2.157 -1.243 12.205", "As -0.001 2.491 12.532", "As 2.154 -1.244 12.528", "As 4.310 2.491 12.532", "In -2.157 3.733 7.588", "In 0.050 5.010 13.317", "In 2.154 1.244 13.369", "In 4.258 5.010 13.317", "As -2.157 1.395 8.937", "As -0.132 4.904 8.937", "As 2.154 1.249 8.634", "As 4.440 4.904 8.937", "In -2.157 -1.244 9.378", "In 0.164 2.395 9.904", "In 2.154 -1.049 9.900", "In 4.144 2.395 9.904", "As -2.157 -1.244 19.533", "As -0.001 2.489 19.533", "As 2.154 -1.244 19.533", "As 4.309 2.489 19.533", "In -2.157 1.186 13.317", "In 0.002 4.977 20.427", "In 2.154 1.247 20.424", "In 4.306 4.977 20.427", "As -2.157 1.244 15.990", "As -0.001 4.978 15.990", "As 2.154 1.244 15.990", "As 4.309 4.978 15.990", "In -2.157 -1.244 16.880", "In -0.001 2.489 16.880", "In 2.154 -1.244 16.880", "In 4.309 2.489 16.880", "As -2.157 -0.916 26.699", "As -0.287 2.322 26.699", "As 2.154 -1.245 26.640", "As 4.595 2.322 26.699", "In -2.157 1.243 20.402", "In 0.167 4.879 26.729", "In 2.154 1.439 26.730", "In 4.141 4.879 26.729", "As -2.157 1.243 23.032", "As 0.018 4.964 23.087", "As 2.154 1.265 23.084", "As 4.290 4.964 23.087", "In -2.157 -1.203 24.021", "In -0.039 2.465 24.021", "In 2.154 -1.246 23.938", "In 4.347 2.465 24.021"]}}, "notes_on_the_results": {"doubts": ["HSE06 ended with another total moment than r²SCAN's, so its value may be another state's.", "The narrow slab relaxed without the dipole correction, though its faces' levels differ by 1.5 eV. With it its ions would move a little, and those levels with them.", "The cut's two faces differ, and charge or a field can pass between them through so thin a slab. The work may then depend on its thickness. The rigid cut has no gap, as is usual for a polar cut, whose work may be much lower with a stepped cut in a larger cell than was searched.", "HSE06 gave no result in the wider cell. One of its runs didn't converge, or ran out of time, from either of two starts."]}, "run_times": ["r²SCAN relaxation of the crystal, in VASP (4 atoms): 381 s on 16 vCPUs (AMD EPYC).", "a search of cuts and their faces on the learned potential PET-MAD (12 atoms): 117 s on 16 vCPUs (AMD EPYC).", "r²SCAN relaxation of a slab, in VASP, 4 runs (12 atoms): 552 to 930 s each on 16 vCPUs (AMD EPYC).", "r²SCAN trial of moments, in VASP (12 atoms): 834 s on 16 vCPUs (AMD EPYC).", "r²SCAN relaxation of a slab, from a shake, in VASP (12 atoms): 5,656 s on 16 vCPUs (AMD EPYC).", "r²SCAN single point of the closed cell, in VASP, 2 runs (12 atoms): 63 to 248 s each on 16 vCPUs (AMD EPYC, Intel Xeon).", "r²SCAN single point of a slab, in VASP, 5 runs (12 atoms): 445 to 1,823 s each on 16 vCPUs (AMD EPYC, Intel Xeon).", "r²SCAN single point of a partly opened cut, in VASP, 11 runs (12 atoms): 230 to 1,199 s each on 16 vCPUs (AMD EPYC, Intel Xeon).", "PBEsol relaxation of the crystal, in VASP (4 atoms): 99 s on 16 vCPUs (AMD EPYC).", "PBEsol single point of the closed cell, in VASP (12 atoms): 146 s on 16 vCPUs (AMD EPYC).", "PBEsol single point of a slab, in VASP, 2 runs (12 atoms): 454 to 481 s each on 16 vCPUs (AMD EPYC).", "PBEsol single point of a partly opened cut, in VASP (12 atoms): 146 s on 16 vCPUs (AMD EPYC).", "r²SCAN+rVV10 single point of the closed cell, in VASP (12 atoms): 216 s on 16 vCPUs (Intel Xeon).", "r²SCAN+rVV10 single point of a slab, in VASP, 2 runs (12 atoms): 982 to 2,033 s each on 16 vCPUs (AMD EPYC, Intel Xeon).", "r²SCAN+rVV10 single point of a partly opened cut, in VASP (12 atoms): 432 s on 16 vCPUs (AMD EPYC).", "HSE06 single point of the closed cell, in VASP (12 atoms): 1,607 s on 32 vCPUs (AMD EPYC).", "HSE06 single point of a slab, in VASP, 2 runs (12 to 48 atoms): 3,853 to 14,027 s each on 32 vCPUs (AMD EPYC).", "a search of faces in a wider cell on the learned potential PET-MAD, 8 runs (24 to 48 atoms): 674 to 4,385 s each on 16 vCPUs (AMD EPYC, Intel Xeon).", "r²SCAN relaxation of a slab, in VASP, 3 runs (48 atoms): 4,568 to 21,538 s each on 32 vCPUs (AMD EPYC).", "r²SCAN trial of moments, in VASP, 4 runs (48 atoms): 7,730 to 9,706 s each on 32 vCPUs (AMD EPYC).", "r²SCAN relaxation of a slab, from a shake, in VASP (48 atoms): 7,891 s on 32 vCPUs (Intel Xeon).", "r²SCAN single point of a slab, in VASP, 5 runs (48 atoms): 1,514 to 25,220 s each on 32 vCPUs (AMD EPYC, Intel Xeon).", "PBEsol single point of a slab, in VASP, 2 runs (48 atoms): 3,726 to 7,602 s each on 32 vCPUs (Intel Xeon).", "r²SCAN+rVV10 single point of a slab, in VASP, 2 runs (48 atoms): 6,628 to 19,630 s each on 32 vCPUs (Intel Xeon).", "a single point, in VASP, with no result as it passed its time limit, 2 runs: 36,004 s each on 32 vCPUs (AMD EPYC).", "r²SCAN phonons and stiffness of the unstrained crystal, in VASP (32 atoms): 6,295 s on 32 vCPUs (AMD EPYC)."]}